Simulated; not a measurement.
{"formula": "Gd2SiAt2", "space_group": "P-3m1", "property": "orbital make-up of the electronic states", "method": {"name": "r²SCAN+rVV10, with Löwdin's projections of the states", "program": "our DFT code", "known_error": "In our tests on 61 crystals, our DFT code and VASP agreed within 0.05 eV on a centre and 1 point on a share nine times in ten, but another choice of orbitals often changes a share by 10 to 60% of itself, and typically moves a centre by 0.1 eV, or by 0.3 for an early metal's d and 0.7 for a metal's p."}, "notes": ["Our DFT code projects the states on free atoms' orbitals, made orthogonal by Löwdin's method, and our own script averages over energy, so counts and shares are approximate.", "A shell's centre is the mean energy of the middle 80% of its filled states, over all its element's atoms, and its marks are the means around their 10% and 90% points. Its count includes its share of the bonds, so a formally empty shell has one too.", "r²SCAN puts Gd's filled 4f states about 3 eV too high, and its empty ones too low.", "Energies are from the valence-band top, and states are counted down to −12 eV, or −17 for Gd 5d, Si 3p and At 6p. A shell may have gaps between its marks, so its centre is a mean and needn't be a level. Weight in a distant band can pull a mark far out, and the centre too.", "The shares of the highest filled and the lowest empty state are means over any states that are degenerate with them. Those within 0.3 eV can differ, since a flatter band nearby can outweigh that state.", "The rest of the states lies in shells that aren't named, such as most elements' outer s, or in no orbital, as between the atoms. Most metals' empty p shells aren't projected on, so their neighbours' counts and shares take in part of that weight.", "The d shell of Gd is wide enough to take in part of the neighbours' states, so its weight in the filled states can be too high.", "These states are calculated without spin–orbit coupling, which would split At 6p and Gd 4f, and could mix or swap the make-up of the band edges.", "The remaining notes are on the crystal's structure and ground state.", "Nearly all the compounds of At from which the hull is built are copies of like elements' compounds, so a missing competing phase is likelier than usual.", "Spin–orbit coupling, left out unless a result names it, is strong in At. In our r²SCAN tests it raised four astatides' formation energies by 0.2 eV per At atom, lowered KAtF₄'s by as much, and narrowed the astatides' gaps by up to 0.9 eV.", "With spin–orbit coupling a gap in r²SCAN+rVV10 is usually too narrow, so it needn't be nearer the real one than the gap without.", "r²SCAN+rVV10 can choose the wrong magnetic order, or give one to a crystal that really has none."], "caution": "The crystal's structure or ground state is in some doubt; see the notes after the results.", "structure": {"cell": {"a": 4.275, "c": 10.904}, "sites": [["Gd", "2d", "1/3", "2/3", 0.1434], ["Si", "1a", 0, 0, 0], ["At", "2d", "1/3", "2/3", 0.6614]], "relaxed_in": "r²SCAN+rVV10", "starting_structure": "a guess, made by putting other elements into another crystal's structure, with its cell estimated from like compounds, by learned potentials and a fit to DFT's volumes"}, "values": {"filled_shells": {"Gd 5d": {"electrons_per_atom": 1.9, "centre_eV": -2.15, "lower_mark_eV": -6.9, "upper_mark_eV": -0.5}, "Gd 4f": {"electrons_per_atom": 7.0, "centre_eV": -5.2, "lower_mark_eV": -5.2, "upper_mark_eV": -5.2}, "Si 3p": {"electrons_per_atom": 3.3, "centre_eV": -1.0, "lower_mark_eV": -2.4, "upper_mark_eV": -0.4}, "At 6p": {"electrons_per_atom": 5.2, "centre_eV": -2.99, "lower_mark_eV": -4.1, "upper_mark_eV": -1.8}}, "shares_within_0.3_eV_of_the_valence_band_top_percent": {"Si 3p": 44, "Gd 5d": 35, "At 6p": 15, "Gd 4f": 5, "the rest": 1}, "shares_within_0.3_eV_of_the_conduction_band_bottom_percent": {"Gd 5d": 86, "At 6p": 5, "Si 3p": 4, "Gd 4f": 2, "the rest": 3}, "shares_of_the_highest_filled_state_percent": {"Si 3p": 41, "Gd 5d": 27, "At 6p": 24, "Gd 4f": 7, "the rest": 1}, "shares_of_the_lowest_empty_state_percent": {"Gd 5d": 90, "At 6p": 3, "Si 3p": 3, "Gd 4f": 1, "the rest": 3}}, "ground_state": {"method": "r²SCAN+rVV10", "program": "our DFT code", "energy_above_hull_meV_per_atom": 0, "magnetic_order": "antiferromagnetic"}, "notes_on_the_results": {"notes": ["The remaining notes are on the crystal's structure and ground state.", "In r²SCAN+rVV10, a gap as narrow as this crystal's is often half the real one, or less."]}, "run_times": {"this_property": ["Our DFT code, r²SCAN+rVV10 single point with density of states (10 atoms, 84 k-points, 520-point k-mesh for the density of states, spin-polarised): 95 s on 16 vCPUs (Intel Xeon)."]}}